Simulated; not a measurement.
{"material": "R-3m NaTlO₂(10-14) on F-43m InSb(100)", "family": "junctions of semiconductors and insulators", "design": {"substrate": "InSb", "film": "NaTlO2", "fit": 1}, "method": "One abrupt interface between two stoichiometric slabs in vacuum, at 0 K, with the film strained to the substrate. Indices are on the axes of each space group's standard setting. Each crystal was relaxed beforehand in r²SCAN+rVV10 in VASP. The learned potential PET-MAD ranked its faces and endings, and with D3 chose the arrangement, and but for magnetic metals and some other magnets set the film's thinning and inner displacements and each slab's far face, which DFT holds as they are. r²SCAN+rVV10 in our DFT code (PAW, 480 eV, dipole correction) relaxed up to 6 Å on each side of the interface, and the same atoms of each slab alone, for up to three pairs of endings. The values are those of the pair with the highest work of separation less the cost of its two cuts, which is the potential's less what the bare slabs gain in DFT. Band edges are those of the unstrained bulk crystals in HSE06, plus any spin–orbit shift from r²SCAN in VASP, lined up by the atoms' potentials in each slab's middle, and followed to the interface along any field there.", "check_against_measurements": {"summary": "The valence offsets were compared with published measurements on 103 pairs, whatever face was measured, and the conduction offsets on 40, many of them derived from measured gaps. They were 0.91 and 0.93 eV off (root mean square). Half of the valence offsets were within 0.38 eV, but 19 missed by over 1 eV, and the worst by 3.9 eV. Sorted afterwards, those with a face that is said to be made neutral by a partly filled plane, or with a warning of a field, did no better than predicting no change, and those with a gap of over 6 eV were about 1.2 eV off. The work and the dipole are unchecked. About a fifth of the library was added after this comparison: most of its magnets, ordered alloys and semimetals, every crystal of over 24 atoms, and those with Pr, Nd or a noble gas.", "properties": {"valence offset": {"bar": "missed, with a mean error in a change of 0.92 eV, against a bar of 0.35 and 1.76 for predicting no change", "least_change_taken_as_resolved": "0.95 eV"}, "conduction offset": {"bar": "missed, with a mean error in a change of 0.70 eV, against a bar of 0.35 and 1.42 for predicting no change", "least_change_taken_as_resolved": "0.95 eV"}}}, "known_limit": "Our DFT code often warns that a k-mesh, which is shifted off Γ, lacks the crystal's symmetry. For 107 bulk crystals with that warning, the HSE06 gaps were within 0.1 eV of VASP's. Its effect on the slabs is untested.", "warnings": ["Nothing tests how far the two crystals would react in time, or whether this interface could be grown. Other faces, endings or oxygen contents can give very different values."], "caution": "Some of these results are doubtful; see the notes after them.", "substrate": {"formula": "InSb", "space_group": "F-43m", "lattice_lengths_A": [6.528, 6.528, 6.528], "face": "(100)", "cells_in_the_ending": 2, "outer_planes_before_relaxing": "In, Sb₂ at 1.6 Å", "on_the_relaxed_bare_face": "each element's outermost atom lies at a depth of 0.0 Å for In and 0.1 Å for Sb", "hse06_gap_eV": 0.09, "r2scan_rvv10_gap_without_spin_orbit_coupling_eV": 0.09, "spin_orbit_coupling_included": true, "bare_ionisation_energy_eV": 4.37, "bare_electron_affinity_eV": 4.28}, "film": {"formula": "NaTlO2", "space_group": "R-3m", "lattice_lengths_A": [3.357, 3.357, 16.242], "face": "(10-14)", "cells_in_the_ending": 1, "outer_planes_before_relaxing": "NaTlO₂, NaTlO₂ at 2.4 Å", "on_the_relaxed_bare_face": "each element's outermost atom lies at a depth of 0.0 Å for O, 0.0 Å for Na and 0.1 Å for Tl", "note": "The lattice lengths are the unstrained crystal's, and the bare levels the strained film's.", "hse06_gap_eV": 1.83, "r2scan_rvv10_gap_without_spin_orbit_coupling_eV": 1.05, "spin_orbit_coupling_included": true, "bare_ionisation_energy_eV": 5.98, "bare_electron_affinity_eV": 4.16}, "fit": "2 cells of NaTlO₂(10-14) on 2 of InSb(100), with [1-210] along [001], in 42.6 Å² and 108 atoms; the film is strained by −2.0% and −2.8% in the plane and +2.7% along its normal", "values": {"valence_offset_eV": -2.25, "conduction_offset_eV": -0.51, "work_of_separation_J_per_m2": 0.73, "shortest_distance_across_A": 2.13, "interface_dipole_eV": -0.64, "alignment": "a broken gap (type III), with the lower conduction edge in NaTlO₂ and the higher valence edge in InSb"}, "standard_errors": {"valence_offset_eV": 0.2, "conduction_offset_eV": 0.2, "interface_dipole_eV": 0.2}, "definitions": {"valence_offset_eV": "The film's valence edge less the substrate's.", "conduction_offset_eV": "The film's conduction edge less the substrate's.", "work_of_separation_J_per_m2": "The energy to part the interface into two relaxed slabs, with the film still strained.", "shortest_distance_across_A": "The shortest distance between an atom of the substrate and one of the film.", "interface_dipole_eV": "How far joining raises the film's levels against the substrate's, from where a common vacuum level puts them.", "standard_errors": "Rough allowances for tied endings, a field in a slab, charge in r²SCAN's bands or a semimetal's gap on the k-mesh. They aren't statistical, and leave out the method's own error."}, "search": ["the learned potential PET-MAD, with D3's dispersion, relaxed 32 placings of 2 pairs of endings, and has a work of separation of 0.78 J/m² for this one", "InSb(100) is made neutral by a partly filled outer plane, and ends, before relaxing and in 2 cells of its face, in In, Sb₂ at 1.6 Å", "NaTlO₂ ends, before relaxing and in one cell of its face, in NaTlO₂, NaTlO₂ at 2.4 Å"], "other_endings": ["in the same DFT with InSb ending in Sb, In₂ at 1.6 Å, which ranks 0.48 J/m² behind: valence offset −1.41 eV, conduction offset +0.32 eV, dipole +0.30 eV and work of separation 0.55 J/m², with a bare ionisation energy of 4.27 eV for InSb and O–Sb nearest across (its joined cell's furthest atom, of Tl, moved 1.01 Å; less sure, for a field in a slab, next to no gap in the joined cell, states deep in a bare slab's gap and a rearranged bare slab)"], "bonding": "shortest distance across 2.13 Å (O–In, the film's atom first); contacts within 1.17 times their covalent radii and 0.7 Å of both atoms' shortest: O–In 2.3 per nm² at 2.13 Å, Tl–Sb 2.3 per nm² at 3.06 Å, Na–Sb 2.3 per nm² at 3.27 Å", "structure": {"cell_A": [[4.616, 4.616, 0.0], [-4.616, 4.616, 0.0], [0.0, 0.0, 60.48]], "symbols": "In Sb Sb In In Sb Sb In In Sb Sb In In Sb Sb In In Sb Sb In In Sb Sb In In Sb Sb In O Na Tl O O Na Tl O O Na Tl O O Na Tl O O Na Tl O O Na Tl O O Na Tl O O Na Tl O O Na Tl O O Na Tl O O Na Tl O O Na Tl O O Na Tl O O Na Tl O O Na Tl O O Na Tl O O Na Tl O O Na Tl O O Na Tl O O Na Tl O", "substrate_atoms": 28, "positions_from_the_learned_potential_A": [[-2.29, 6.9, 7.89], [-0.36, 2.31, 7.87], [0.4, 6.92, 7.87], [-4.61, 4.61, 9.56], [0.0, 4.61, 9.56], [2.31, 4.6, 11.22], [-2.3, 4.63, 11.22], [-2.31, 6.92, 12.83], [-2.31, 2.31, 12.83], [0.0, 2.31, 14.46], [0.0, 6.92, 14.46], [-4.62, 4.62, 16.1], [0.0, 4.62, 16.1], [2.31, 4.62, 17.73], [-2.31, 4.62, 17.73], [2.31, 2.31, 19.36], [-2.31, 2.31, 19.36], [-0.0, 2.31, 20.99], [0.0, 6.92, 20.99], [-4.62, 4.62, 22.62], [0.0, 4.62, 22.62], [2.29, 4.63, 24.23], [-2.29, 4.62, 24.23], [2.26, 2.32, 25.88], [-2.26, 2.32, 25.9], [0.01, 1.92, 27.56], [-0.01, 7.28, 27.48], [-0.02, 4.61, 28.19], [2.13, 4.89, 52.61], [-0.25, 4.96, 52.59], [2.0, 2.71, 52.51], [-0.35, 7.37, 52.5], [2.12, 2.59, 50.17], [2.06, 4.95, 50.12], [-0.24, 7.26, 50.13], [-0.3, 5.0, 50.07], [-0.16, 7.17, 47.78], [2.1, 2.61, 47.71], [-0.21, 4.92, 47.71], [2.04, 4.98, 47.65], [-0.14, 4.84, 45.35], [-0.19, 7.21, 45.28], [2.11, 4.9, 45.28], [2.06, 2.65, 45.22], [2.19, 4.82, 42.92], [-0.17, 4.88, 42.86], [2.13, 2.57, 42.86], [-0.23, 7.25, 42.79], [2.2, 2.5, 40.5], [2.15, 4.87, 40.43], [-0.16, 7.17, 40.43], [-0.21, 4.92, 40.37], [-0.08, 7.09, 38.07], [2.17, 2.54, 38.01], [-0.14, 4.84, 38.0], [2.12, 4.9, 37.94], [-0.07, 4.77, 35.64], [-0.12, 7.13, 35.58], [2.19, 4.83, 35.58], [2.14, 2.58, 35.51], [2.26, 4.75, 33.2], [-0.1, 4.81, 33.25], [2.23, 2.49, 33.18], [-0.15, 7.13, 33.01], [2.32, 2.34, 30.8], [2.26, 4.87, 30.79], [-2.41, 4.77, 30.79], [-0.11, 4.81, 30.29], [-0.18, 2.58, 52.61], [-2.56, 2.65, 52.59], [-0.31, 0.4, 52.51], [-2.66, 5.06, 52.5], [-0.19, 0.28, 50.17], [-0.24, 2.64, 50.12], [-2.55, 4.95, 50.13], [-2.6, 2.7, 50.07], [-2.47, 4.86, 47.78], [-0.21, 0.31, 47.71], [-2.52, 2.61, 47.71], [-0.27, 2.67, 47.65], [-2.45, 2.54, 45.35], [-2.5, 4.9, 45.28], [-0.19, 2.59, 45.28], [-0.25, 0.35, 45.22], [-0.12, 2.52, 42.92], [-2.48, 2.58, 42.86], [-0.17, 0.27, 42.86], [-2.53, 4.94, 42.79], [-0.1, 0.19, 40.5], [-0.15, 2.56, 40.43], [-2.46, 4.86, 40.43], [-2.52, 2.62, 40.37], [-2.39, 4.79, 38.07], [-0.14, 0.23, 38.01], [-2.44, 2.54, 38.0], [-0.19, 2.6, 37.94], [-2.37, 2.46, 35.64], [-2.42, 4.83, 35.58], [-0.12, 2.52, 35.58], [-0.17, 0.27, 35.51], [-0.03, 2.45, 33.21], [-2.41, 2.49, 33.18], [-0.09, 0.17, 33.19], [-2.43, 4.85, 33.1], [-0.05, 0.16, 30.88], [-0.11, 2.47, 30.78], [-0.07, 7.15, 30.63], [-2.47, 2.63, 30.72]], "relaxed_positions_A": [[-2.29, 6.9, 7.89], [-0.36, 2.31, 7.87], [0.4, 6.92, 7.87], [-4.61, 4.61, 9.56], [0.0, 4.61, 9.56], [2.31, 4.6, 11.22], [-2.3, 4.63, 11.22], [-2.31, 6.92, 12.83], [-2.31, 2.31, 12.83], [0.0, 2.31, 14.46], [0.0, 6.92, 14.46], [-4.62, 4.62, 16.1], [0.0, 4.62, 16.1], [2.31, 4.62, 17.73], [-2.31, 4.62, 17.73], [2.31, 2.31, 19.36], [-2.31, 2.31, 19.36], [0.0, 2.31, 20.99], [0.0, 6.92, 20.99], [-4.62, 4.62, 22.62], [0.0, 4.62, 22.62], [2.29, 4.64, 24.24], [-2.29, 4.63, 24.24], [2.22, 2.33, 25.87], [-2.23, 2.32, 25.9], [0.01, 1.86, 27.6], [-0.02, 7.2, 27.48], [-0.03, 4.55, 28.21], [2.14, 4.89, 52.63], [-0.23, 4.96, 52.61], [2.02, 2.71, 52.53], [-0.34, 7.37, 52.52], [2.13, 2.59, 50.18], [2.08, 4.95, 50.14], [-0.23, 7.26, 50.15], [-0.28, 5.0, 50.09], [-0.15, 7.17, 47.79], [2.11, 2.62, 47.73], [-0.2, 4.92, 47.73], [2.06, 4.98, 47.66], [-0.13, 4.85, 45.37], [-0.18, 7.21, 45.3], [2.13, 4.9, 45.3], [2.08, 2.66, 45.24], [2.2, 4.83, 42.94], [-0.16, 4.89, 42.88], [2.15, 2.58, 42.87], [-0.21, 7.25, 42.81], [2.22, 2.5, 40.51], [2.17, 4.87, 40.45], [-0.14, 7.17, 40.45], [-0.19, 4.92, 40.38], [-0.07, 7.1, 38.09], [2.19, 2.54, 38.02], [-0.12, 4.85, 38.02], [2.13, 4.91, 37.96], [-0.05, 4.77, 35.66], [-0.1, 7.14, 35.6], [2.2, 4.83, 35.6], [2.15, 2.58, 35.53], [2.26, 4.76, 33.24], [-0.08, 4.83, 33.24], [2.24, 2.5, 33.18], [-0.15, 7.15, 33.01], [2.31, 2.36, 30.81], [2.25, 4.89, 30.8], [-2.39, 4.79, 30.81], [-0.11, 4.82, 30.33], [-0.17, 2.59, 52.63], [-2.54, 2.65, 52.61], [-0.29, 0.4, 52.53], [-2.64, 5.06, 52.52], [-0.18, 0.28, 50.18], [-0.23, 2.64, 50.14], [-2.54, 4.95, 50.15], [-2.59, 2.7, 50.09], [-2.45, 4.86, 47.79], [-0.2, 0.31, 47.73], [-2.51, 2.61, 47.73], [-0.25, 2.67, 47.66], [-2.44, 2.54, 45.37], [-2.49, 4.9, 45.3], [-0.18, 2.6, 45.3], [-0.23, 0.35, 45.24], [-0.11, 2.52, 42.94], [-2.47, 2.58, 42.88], [-0.16, 0.27, 42.87], [-2.52, 4.94, 42.81], [-0.09, 0.19, 40.51], [-0.14, 2.56, 40.45], [-2.45, 4.87, 40.45], [-2.5, 2.62, 40.38], [-2.38, 4.79, 38.09], [-0.12, 0.23, 38.02], [-2.43, 2.54, 38.02], [-0.17, 2.6, 37.96], [-2.36, 2.46, 35.66], [-2.41, 4.83, 35.6], [-0.1, 2.52, 35.6], [-0.16, 0.27, 35.53], [-0.02, 2.45, 33.25], [-2.41, 2.5, 33.18], [-0.08, 0.17, 33.19], [-2.41, 4.86, 33.12], [-0.05, 0.18, 30.91], [-0.11, 2.48, 30.81], [-0.07, 7.18, 30.55], [-2.47, 2.65, 30.74]], "largest_force_eV_per_A": 0.018}, "notes_on_the_results": {"warnings": ["InSb's bare levels, and so the dipole, are those of its partly filled plane, and may be far from a real surface's. So may the line-up, where the crystals hardly bond.", "r²SCAN inverts InSb's bands, at least with spin–orbit coupling, so its shifts are those of its p and s levels at Γ, which were told apart once beforehand. Its edges are less sure for that.", "In r²SCAN's narrower gaps the two crystals' bands overlap, so charge that passes between them may make the offsets too small.", "Alone, the slab of InSb has rearranged, moving an atom of In by 1.4 Å, much as in the joined cell. Its bare levels are that slab's, and the work is measured against it."]}, "run_times": ["structure search with the learned potential PET-MAD and D3 (108 atoms): 209 s on 16 vCPUs (AMD EPYC).", "r²SCAN+rVV10 potentials and edges of a bulk crystal in our DFT code, 2 runs (2 to 4 atoms): 5 to 12 s each on 16 vCPUs (AMD EPYC).", "HSE06 band edges of a bulk crystal in our DFT code, 2 runs (2 to 4 atoms): 6 to 7 s each on 16 vCPUs (AMD EPYC).", "r²SCAN+rVV10 relaxation of a slab in our DFT code, 5 runs (28 to 108 atoms): 60 to 516 s each on 16 vCPUs (AMD EPYC, Intel Xeon).", "r²SCAN+rVV10 single point of a slab in our DFT code, 5 runs (28 to 108 atoms): 17 to 141 s each on 16 vCPUs (AMD EPYC, Intel Xeon)."]}